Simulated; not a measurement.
{"film": "amorphous In–Ga oxide (In:Ga = 3:1)", "defect": "one F in place of an O", "series": "F atoms in place of O in amorphous In–Ga oxide (In:Ga = 3:1), from site to site", "method": "Plane-wave PAW DFT in our DFT code, at the one k-point (¼, ¼, ¼) and at the film's own fixed lattice. r²SCAN found the structures, with the middle of a smooth cutoff at 330 eV in the searches and then at 540 eV. HSE06, DD-PBE0 and HISS are single points at those structures, at 510 eV. DD-PBE0 has 1/ε∞ = 0.255 of exact exchange, by the film's calculated ε∞, and HISS is a double range-separated hybrid. An even number of electrons was relaxed without spin, and then tested for a lower magnetic state in r²SCAN, but not in the hybrids. \"HSE06, relaxed\" is no single point, but has each structure converged again in HSE06. At each charge DFT relaxed starting structures about the site. Where a first round of those gave a form of the wanted sort, with an even number of electrons, a learned potential proposed more. The lowest form of that sort was taken, which needn't be the lowest in the cell. Where hops were searched, it then settled, step by step, into any lower minimum that it reaches with its charge kept, either over less than 0.2 eV or, if that minimum is no hop away, by a way no higher than its lowest hop. The film wasn't annealed about it. At +1 it's the ion F⁻ at the chosen O's site, or within 2.5 Å of it. At −1, r²SCAN searched for a form that traps two further electrons on metals, of which one lies within 4.2 Å of that site or of the ion. Where there is none, or the level (+1/−1) lies over the conduction edge, it's a shallow donor as far as this search shows, and any such trap is at most metastable. Its starts had the ion at or beside its site, so that form and level are for an ion that has had no time to diffuse away. Parting into a neutral vacancy and a distant ion is often lower, and is estimated apart, where both were calculated. That adds the vacancy's formation energy to that of the added ion that is its cell's lowest in r²SCAN, with no interaction or barrier. Charge 0 wasn't searched, since all three traps of one electron that we tested gave it to the band in a larger cell. A hop moves the defect by over 1.5 Å, or changes which anions are bonded to each other. It keeps its charge all the way, and in r²SCAN has a barrier back of at least 0.15 eV. Ways on which the charge leaves for a band weren't aimed at, and don't count. A move of under 2.5 Å counts only if the ion both loses a metal and gains one. Changing places with an O was hardly searched. A hop may only cross the void that it's in, and leaving that can take several times as much, so the lowest doesn't show how mobile it is. Its hops were aimed at places between the film's atoms. Most leave its own site vacant, though an O may move in. Those by way of a second vacancy, which may be far lower, weren't searched. A hop's barrier is r²SCAN's highest saddle over the start, with no zero-point energy or correction for images. Where it has several, those within 0.1 eV of that one were tested too, and some lower ones, as where its prefactor is large. Its rate adds the waiting time over any of them that lengthens the wait by a quarter or more in some method. An untested one may still be the slowest. A rate is along that one way, and counts no time in any minimum but the start. A hop's end may fall further. A single hop may be undone, so these aren't the activation energies of diffusion. Climbing-image nudged elastic bands (NEBs) ran towards the likeliest neighbouring minima. A saddle was sought at each hump, and any that converged was relaxed down both sides, until saddles, or NEBs with no hump, joined the two ends, or a few rounds had run. The lowest hops found are given, with each sort of end in turn. Rates are from harmonic transition-state theory with quantum modes and no thermal expansion, times Skodje and Truhlar's tunnelling factor for a parabolic barrier. A prefactor is one saddle's rate divided by exp(−barrier/kT), so it includes the zero-point energy, which the barrier leaves out. Every method's rate has r²SCAN's prefactor, in which any other mode within 15 cm⁻¹ of zero counts as 15. The modes are the whole cell's, at the lower cutoff. Structures and charges are r²SCAN's. A way that was still unjoined after a few rounds of NEBs was dropped, unless those put it under every joined hop, in which case more were run. In, Ga and Zn count as bonded to O, F or N within 2.65, 2.35 and 2.5 Å, and to Cl within 0.35 more. Two anions are bonded within 2.1 Å, or 2.3 with Cl. A metal's count of O leaves out an added O₂. Its bond to O is broken or made if it passes that length by 0.15 Å on both sides.", "film's_making": "The film is modelled by 8 cubic, periodic and stoichiometric cells of 180 atoms, with no surface and no hydrogen of their own. A learned potential cooled each from a melt, at 10 K/ps from 1,900 to 700 K, at no pressure. r²SCAN relaxed the cells to zero pressure, though a cube keeps a shear stress of about 1 GPa, and aged them: it put a vacancy (neutral, and +2) or a proton at each O, or a hydride beside each metal atom, relaxed, undid that and relaxed again, and kept any form that was over 0.04 eV lower with no O–O or metal–metal bond. A wider search can still find lower ones. A sputtered or ALD film isn't made so, and its structure may differ.", "known_errors": "At 14 sites of seven such defects in two compositions, r²SCAN's search was repeated with about twice the starts and paths. Two, of F and Cl in an O's place, found lower starts and hadn't ended. Of the others' 14 lowest barriers, eight stayed within 0.05 eV, and six fell, by 3 to 23%, so a lower hop is often missed. Converged again in cells four times as large, in r²SCAN at the lower cutoff, 13 barriers moved by 0.06 eV (root mean square; 4% of their mean), and one of them by about 20%. Another, which moves 26 atoms, didn't converge there. At the same structures, 94 r²SCAN barriers, none of them O₂'s, differed in VASP by 0.05 eV (root mean square; 4% of their mean), and the oxide ion's by 9%. Against the RPA at the same structures, 131 barriers of F, Cl, N₂ and the oxide ion differed by 8% in r²SCAN, 4% in HSE06, 5% in DD-PBE0 and 14% in HISS (root mean squares, over their mean of 1.3 eV). These defects' prefactors weren't tested, and nor was the harmonic approximation.", "lab_check": "We know of no measured barrier or rate that is surely this defect's, so these values are unchecked.", "cell": {"atoms": "In54 Ga18 O108", "side_Å": 13.28, "film's_density_g/cm³": 6.51}, "site": "cell 6, site 172 (In3Ga), an O that was chosen at random, apart from its cell's others", "charges": [{"charge": "+1", "start": {"it_is": "a fluoride ion", "its_anions": [{"atom": "F", "its_metals_(and_how_many_O_each_has)": "Ga at 2.12 Å (5 O), In at 2.20 Å (5 O), In at 2.41 Å (6 O), In at 2.44 Å (5 O)", "Bader_charge_e": -0.81}]}, "search": "18 relaxations at neighbouring places, 20 NEBs and 19 saddles, some of which may be the same", "hops": [{"hop": "F moves to another place", "its_move_Å": 3.7, "its_metals": {"kept": "none", "lost": "In3Ga", "gained": "In3Ga"}, "from_its_site_at_the_start_and_the_end_Å": [0.2, 3.8], "an_O_ends_within_1_Å_of_where_it_was": false, "saddles_on_the_way": 3, "film's_change": {"furthest_move": "F by 3.70 Å", "move_over_0.5_Å": "1 F and 11 O", "bonds_broken": "7 In–O and 1 Ga–O", "bonds_made": "6 In–O"}, "saddle": {"its_unstable_mode_moves_most": "F", "its_anions": [{"atom": "F", "its_metals_(and_how_many_O_each_has)": "Ga at 1.98 Å (4 O), In at 2.63 Å (5 O)", "Bader_charge_e": -0.82}], "atoms_within_3.5_Å_of_the_moving_F_xyz": "F 0.00 0.00 0.00; Ga -1.98 -0.02 0.10; O -1.61 1.09 1.63; O -1.81 -1.23 -1.29; In 2.48 0.59 0.65; O 1.18 1.08 2.12; In -0.06 2.49 1.00; O -0.34 1.66 -2.31; In -0.22 -0.12 2.96; O 2.55 0.58 -1.43; O 0.77 -2.91 -0.75; O 1.81 2.59 0.05; O 2.83 -1.50 0.20; In 2.12 -1.60 -1.84; In -0.97 -0.42 -3.05; O -2.87 1.35 -0.76; O 0.04 -2.16 2.67; In -1.27 -3.15 -0.67; In 1.54 2.40 -2.01", "imaginary_wavenumber_cm⁻¹": 92}, "end": {"it_is": "a fluoride ion", "its_anions": [{"atom": "F", "its_metals_(and_how_many_O_each_has)": "Ga at 2.12 Å (5 O), In at 2.29 Å (5 O), In at 2.42 Å (5 O), In at 2.54 Å (4 O)", "Bader_charge_e": -0.82}]}, "end_over_the_start_eV": {"r²SCAN": 0.77, "HSE06": 0.64, "DD-PBE0": 0.64, "HISS": 0.51, "HSE06, relaxed": 0.63}, "barrier_eV": {"r²SCAN": 1.79, "HSE06": 1.65, "DD-PBE0": 1.65, "HISS": 1.56, "HSE06, relaxed": 1.64}, "barrier's_range_across_methods": {"eV": 0.23, "percent_of_their_mean": 14}, "repeats": [{"method": "Exact exchange with RPA correlation in our DFT code, on r²SCAN's orbitals, with a screening cutoff of 200 eV and at the same k-point and structures. The program warns of so coarse a mesh, but in one InGaZnO₄ cell a 2×2×2 one moved a level and two barriers of vacancies or H by under 0.01 eV (about 1% of a barrier).", "barrier_eV": 1.75}], "zero-point_change_eV": 0.03, "rates": {"100 °C": {"prefactor_THz": 7.6, "log10_of_the_rate_per_second": {"r²SCAN": -11.3, "HSE06": -9.5, "DD-PBE0": -9.4, "HISS": -8.2, "HSE06, relaxed": -9.3}, "range_in_decades": 3.1}, "250 °C": {"prefactor_THz": 9.9, "log10_of_the_rate_per_second": {"r²SCAN": -4.2, "HSE06": -2.9, "DD-PBE0": -2.9, "HISS": -2.1, "HSE06, relaxed": -2.8}, "range_in_decades": 2.2}, "400 °C": {"prefactor_THz": 11.0, "log10_of_the_rate_per_second": {"r²SCAN": -0.4, "HSE06": 0.7, "DD-PBE0": 0.7, "HISS": 1.3, "HSE06, relaxed": 0.7}, "range_in_decades": 1.7}}, "notes": ["Much of the cell rearranges on the way, so its barrier and prefactor may depend strongly on the cell's size."]}], "barriers_of_the_other_hops_that_were_found,_in_r²SCAN_at_the_lower_cutoff_eV": [1.97, 2.85, 3.32]}], "note_on_the_runs": "A run of rough relaxations has up to four, with the time of all and the steps of the longest.", "run_times": ["rough r²SCAN relaxations of a search, in our DFT code, 5 runs (180 atoms): 428 to 995 s each on 4 vCPUs (AMD EPYC, Intel Xeon).", "rough r²SCAN bands, with their saddles and descents, in our DFT code, 20 runs (180 atoms): 302 to 6,887 s each on 4 vCPUs (AMD EPYC, Intel Xeon).", "r²SCAN saddle search and single point, in our DFT code (180 atoms): 380 s on 8 vCPUs (Intel Xeon).", "single points in HSE06, DD-PBE0, HISS, with the search for lower states, in our DFT code, 2 runs (180 atoms): 41 to 55 s each on one H100.", "HSE06 saddle search and single point, in our DFT code (180 atoms): 30 s on one H100.", "r²SCAN relaxation and single point, in our DFT code (180 atoms): 237 s on 8 vCPUs (AMD EPYC).", "HSE06 relaxation and single point, in our DFT code (180 atoms): 24 s on one H100.", "the whole cell's rough r²SCAN force constants, by finite differences, in our DFT code, 2 runs (180 atoms): 229 s each on one H100.", "single point with r²SCAN, then the RPA, in our DFT code, 2 runs (180 atoms): 340 to 344 s each on one H100."]}